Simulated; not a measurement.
{"property": "cleavage with guests", "host": "Cu", "host_structure": "fcc", "plane": "(1 1 1)", "guest": "Sn on Cu sites", "coverage": "4.52 per nm², which is 1 in 4 of the plane's own cells", "series": ["The cleavage of fcc Cu on (1 1 1), with guests on Cu sites, 1 in 4 cells", "The cleavage of fcc Cu on (1 1 1), with Sn on Cu sites"], "definition": "The guests lie in an ordered sheet at the cut. The work of separation is the energy to part the crystal at a cut, per unit area, and so is the sum of the two new faces' energies. The rigid one moves the two sides apart with no atom relaxed, and the traction is its slope with the opening. The relaxed work's change for each guest is the guest's energy on the new face less that in the crystal, which is the segregation energy in Rice and Wang's theory of embrittlement. A negative one weakens the crystal. The number of guests is fixed, as in a fast fracture, and every cell is neutral. The relaxed work takes them from their lowest form in the crystal to their lowest on a face, and the rigid one parts the crystal as it has relaxed around them. The rigid values are those of one cut. The cut one layer further along, or one that leaves the guests on the other half, can be weaker. Other defects of the same atoms in the crystal, such as an interstitial guest beside a vacancy, weren't searched, and may be lower. The z axis is the plane's normal, so a slab's upper face is (1 1 1).", "method": "r²SCAN in VASP 6.6.1 (a patched build), on 28 sites that are 14.4 Å thick, in a cell of 5.05 × 5.05 Å at 60°, with about 12.5 Å of vacuum once they're apart. The learned potential PET-MAD ranked the plane's cuts, of which r²SCAN's lowest was taken, and searched the clean faces for a reconstruction in this cell. It then relaxed the guest from the faces' outermost Cu sites, and from each sort of Cu site in the crystal, in 22 relaxations. r²SCAN relaxed the lowest forms, and every value and structure here is DFT's. In the crystal the plane's lattice and the cell's lean were held, and its height relaxed on the coarser mesh, so the traction at no opening isn't quite zero. The guest was given no moment of its own in its relaxations. Proposed forms in which a layer peels off, or a whole dense plane of a clean face slides onto other sites, were left out, since in a metastable crystal they begin another phase. The slab's middle, with 4 of its atoms, was held as in the crystal. The rest was relaxed on 36 k-points, and the energy is on 108 k-points, with Methfessel–Paxton smearing of 0.3 eV and, where its faces differ, a dipole correction. A relaxation had that only if the slab has a gap and its two vacuum levels differ by over 1 eV. The closed cell has the same points in the plane, and its cut was opened by lengthening its third vector, with fewer points along that as it opens, which can move the curve's tail by up to 3% of the work. All values are from plane waves to 600 eV and the PAW datasets Cu_GW and Sn_d_GW. Stresses were corrected for the basis's Pulay stress. The clean cells were run without spin. PBEsol, RPBE and r²SCAN+rVV10 repeated the key energies, and the traction at r²SCAN's peak, as single points on its structures, strained to their own lattices, but for r²SCAN+rVV10, which is on r²SCAN's. The other functionals had the starting moments of r²SCAN's magnetic states, and tried no others. Bader's charges are from critic2. Neighbours are listed out to 3.08 Å, or to 1.22 times the nearest one's distance if that is more, and gaps are those on the k-mesh. There is no spin–orbit coupling, zero-point motion or temperature.", "known_errors": "On the cases calculated so far, the main method missed its check against published measurements, most of them taken from abstracts or at second hand: against solutes' measured enthalpies of segregation to elements' surfaces, the sign was right in 63 of 69. The size was off by 85% (0.33 eV) at the median of 30, and typically 1.7 times the measured one, and the order was right in 87% of the pairs whose measurements differ by over 30%. In a few tests, a finer k-mesh, a thicker slab or single points in a second code, our DFT code, moved a guest's change in the relaxed work by about 0.01 eV, or under 1% of its cell's work. A harder search of 9 random cases moved none by over 0.01 eV. Those forms are included, but a face, or a guest on a site, may have a lower one too. The changes in the rigid work and the traction depend far more on the guest's form, and on how it lies to the cut: with N in AlN, two equally low forms give the first as 0.0 and −1.0 eV. ", "change_in_the_relaxed_work_eV_per_guest": {"r2SCAN": -1.62, "PBEsol": -1.52, "RPBE": -1.26, "r2SCAN+rVV10": -1.62}, "agreement_on_that_change": "The methods agree on the sign. They span 0.36 eV, or 24% of their mean size.", "change_in_the_relaxed_work_percent": {"r2SCAN": -37.4, "PBEsol": -33.7, "RPBE": -38.8, "r2SCAN+rVV10": -31.6}, "change_in_the_rigid_work_eV_per_guest": {"r2SCAN": -1.22, "PBEsol": -1.15, "RPBE": -0.95, "r2SCAN+rVV10": -1.23}, "change_in_the_peak_traction_percent": {"r2SCAN": -25.7, "PBEsol": -22.4, "RPBE": -23.9, "r2SCAN+rVV10": -23.6}, "agreement_on_the_traction's_change": "The methods agree on the sign. They span 3.3 percentage points, or 14% of their mean size.", "relaxed_work_of_separation_J_per_m2": {"with_guests": {"r2SCAN": 1.967, "PBEsol": 2.18, "RPBE": 1.361, "r2SCAN+rVV10": 2.55}, "clean": {"r2SCAN": 3.14, "PBEsol": 3.29, "RPBE": 2.22, "r2SCAN+rVV10": 3.72}}, "peak_traction_GPa": {"with_guests": {"r2SCAN": 16.5, "PBEsol": 18.4, "RPBE": 13.2, "r2SCAN+rVV10": 18.4}, "clean": {"r2SCAN": 22.2, "PBEsol": 23.7, "RPBE": 17.3, "r2SCAN+rVV10": 24.0}}, "cut": {"bonds_broken_in_the_cell": "12 Cu–Cu of 2.53 Å", "outermost_atoms": "4 Cu on both faces", "gap_between_its_atomic_planes_ang": 2.06}, "perfect_crystal_r2SCAN": {"space_group": "Fm-3m (225)", "conventional_cell_to_which_the_indices_refer": {"a_ang": 3.573}, "atoms": [{"element": "Cu", "neighbours_ang": "12 Cu at 2.527", "bader_charge_e": 0.0}]}, "guest_in_the_crystal_r2SCAN": {"distance_from_the_cut's_middle_ang": 1.11, "neighbours_ang": "6 Cu at 2.527, 6 Cu at 2.675", "bader_charge_e": 0.39, "expansion_along_the_normal_ang": 0.28, "starts_on_the_coarser_mesh": [{"start": "one of the search's", "ended": "as the one given"}], "structure": {"cell_ang": [[5.053, 0.0, 0.0], [2.527, 4.376, 0.0], [-2.527, -1.459, 14.722]], "atoms_ang": ["Cu 1.263 0.729 1.117", "Cu 2.523 1.457 3.214", "Cu 3.790 2.188 5.275", "Cu 5.052 2.917 7.338", "Cu 6.317 3.647 9.383", "Cu 7.558 4.364 11.445", "Cu 2.505 2.930 1.174", "Cu 3.790 3.651 3.214", "Cu 5.052 4.377 5.281", "Cu 6.317 5.108 7.338", "Cu 7.577 5.837 9.405", "Cu 8.844 6.590 11.445", "Cu 10.107 7.294 13.670", "Cu 3.790 0.704 1.174", "Cu 5.057 1.457 3.214", "Cu 6.317 2.186 5.281", "Cu 7.582 2.917 7.338", "Cu 8.844 3.643 9.405", "Cu 10.129 4.364 11.445", "Cu 11.370 5.106 13.670", "Cu 5.075 2.930 1.174", "Cu 6.317 3.647 3.236", "Cu 7.582 4.377 5.281", "Cu 8.844 5.106 7.344", "Cu 10.110 5.837 9.405", "Cu 11.370 6.565 11.502", "Cu 12.634 7.294 13.670", "Sn 8.844 5.106 13.670"]}}, "guest_on_a_face_r2SCAN": {"face": "upper", "height_over_the_host's_outermost_atom_ang": 0.65, "neighbours_ang": "6 Cu at 2.609, 3 Cu at 3.051", "bader_charge_e": 0.27, "work_function_eV": {"upper_face": 4.49, "lower_face": 4.84}, "starts_on_the_coarser_mesh": [{"start": "one of the search's", "ended": "as the one given"}], "structure": {"cell_ang": [[5.053, 0.0, 0.0], [2.527, 4.376, 0.0], [0.0, 0.0, 24.9]], "atoms_ang": ["Cu 1.263 0.728 6.295", "Cu 2.527 1.457 8.334", "Cu 3.790 2.187 10.387", "Cu 5.053 2.916 12.439", "Cu 6.317 3.645 14.509", "Cu 7.589 4.380 16.565", "Cu 2.527 2.916 6.294", "Cu 3.790 3.645 8.334", "Cu 5.052 4.375 10.387", "Cu 6.317 5.104 12.439", "Cu 7.581 5.833 14.501", "Cu 8.844 6.553 16.565", "Cu 10.107 7.292 18.602", "Cu 3.790 0.728 6.294", "Cu 5.053 1.457 8.334", "Cu 6.317 2.185 10.387", "Cu 7.580 2.916 12.439", "Cu 8.844 3.647 14.501", "Cu 10.098 4.380 16.565", "Cu 11.370 5.104 18.602", "Cu 5.053 2.916 6.294", "Cu 6.317 3.645 8.336", "Cu 7.581 4.375 10.387", "Cu 8.844 5.104 12.439", "Cu 10.106 5.833 14.501", "Cu 11.370 6.563 16.545", "Cu 12.633 7.292 18.602", "Sn 8.844 5.104 19.250"]}}, "clean_slab_r2SCAN": {"work_function_eV": 4.85, "largest_move_from_the_crystal's_sites_ang": 0.03}, "rigid_opening_with_guests_r2SCAN": {"columns": ["opening_ang", "energy_J_per_m2", "traction_GPa"], "rows": ["0 | 0.0 | 0.86", "0.25 | 0.231 | 14.3", "0.45 | 0.548 | 16.5", "0.65 | 0.871 | 15.5", "0.9 | 1.226 | 12.8", "1.4 | 1.727 | 7.5", "2.2 | 2.087 | 2.37", "apart | 2.266 | –"]}, "rigid_opening_clean_r2SCAN": {"columns": ["opening_ang", "energy_J_per_m2", "traction_GPa"], "rows": ["0 | 0.0 | -0.19", "0.25 | 0.274 | 18.7", "0.45 | 0.694 | 22.2", "0.65 | 1.133 | 21.2", "0.9 | 1.622 | 17.8", "1.4 | 2.318 | 10.5", "2.2 | 2.866 | 4.09", "apart | 3.148 | –"]}, "run_times": ["r²SCAN relaxation of the crystal, in VASP (1 atoms): 227 s on 16 vCPUs (AMD EPYC).", "a search of cuts and their faces on the learned potential PET-MAD (7 atoms): 66 s on 16 vCPUs (Intel Xeon).", "r²SCAN relaxation of a slab, in VASP (7 atoms): 104 s on 16 vCPUs (AMD EPYC).", "r²SCAN relaxation of a slab, from a shake, in VASP (7 atoms): 236 s on 16 vCPUs (AMD EPYC).", "a search of faces in a wider cell on the learned potential PET-MAD (28 atoms): 185 s on 16 vCPUs (AMD EPYC).", "r²SCAN relaxation of a slab, in VASP, 2 runs (28 atoms): 208 to 480 s each on 32 vCPUs (AMD EPYC, Intel Xeon).", "r²SCAN relaxation of a slab, from a shake, in VASP (28 atoms): 1,334 s on 32 vCPUs (AMD EPYC).", "a search of a guest's sites on the learned potential PET-MAD (28 atoms): 101 s on 16 vCPUs (AMD EPYC).", "r²SCAN single point of the closed cell, in VASP, 3 runs (28 atoms): 262 to 1,011 s each on 32 vCPUs (AMD EPYC, Intel Xeon).", "r²SCAN single point of a slab, in VASP, 4 runs (28 atoms): 342 to 851 s each on 32 vCPUs (AMD EPYC, Intel Xeon).", "r²SCAN single point of a partly opened cut, in VASP, 12 runs (28 atoms): 322 to 688 s each on 32 vCPUs (AMD EPYC, Intel Xeon).", "PBEsol relaxation of the crystal, in VASP (1 atoms): 38 s on 16 vCPUs (AMD EPYC).", "PBEsol single point of the closed cell, in VASP, 2 runs (28 atoms): 480 to 694 s each on 32 vCPUs (AMD EPYC).", "PBEsol single point of a slab, in VASP, 4 runs (28 atoms): 257 to 362 s each on 32 vCPUs (AMD EPYC).", "PBEsol single point of a partly opened cut, in VASP, 2 runs (28 atoms): 206 to 307 s each on 32 vCPUs (AMD EPYC, Intel Xeon).", "RPBE relaxation of the crystal, in VASP (1 atoms): 43 s on 16 vCPUs (AMD EPYC).", "RPBE single point of the closed cell, in VASP, 2 runs (28 atoms): 441 to 876 s each on 32 vCPUs (AMD EPYC).", "RPBE single point of a slab, in VASP, 4 runs (28 atoms): 250 to 365 s each on 32 vCPUs (AMD EPYC, Intel Xeon).", "RPBE single point of a partly opened cut, in VASP, 2 runs (28 atoms): 268 to 456 s each on 32 vCPUs (AMD EPYC, Intel Xeon).", "r²SCAN+rVV10 single point of the closed cell, in VASP, 2 runs (28 atoms): 982 to 1,145 s each on 32 vCPUs (AMD EPYC).", "r²SCAN+rVV10 single point of a slab, in VASP, 4 runs (28 atoms): 476 to 1,173 s each on 32 vCPUs (AMD EPYC, Intel Xeon).", "r²SCAN+rVV10 single point of a partly opened cut, in VASP, 2 runs (28 atoms): 475 to 527 s each on 32 vCPUs (AMD EPYC).", "r²SCAN relaxation of the crystal with its guest, in VASP (28 atoms): 534 s on 32 vCPUs (AMD EPYC)."]}